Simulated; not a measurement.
{"formula": "Ra2GaHP4O14", "space_group": "P-1", "property": "orbital make-up of the electronic states", "method": {"name": "r²SCAN, with Löwdin's projections of the states", "program": "our DFT code", "known_error": "In our tests on 61 crystals, our DFT code and VASP agreed within 0.05 eV on a centre and 1 point on a share nine times in ten, but another choice of orbitals often changes a share by 10 to 60% of itself, and typically moves a centre by 0.1 eV, or by 0.3 for an early metal's d and 0.7 for a metal's p."}, "notes": ["Our DFT code projects the states on free atoms' orbitals, made orthogonal by Löwdin's method, and our own script averages over energy, so counts and shares are approximate.", "A shell's centre is the mean energy of the middle 80% of its filled states, over all its element's atoms, and its marks are the means around their 10% and 90% points. Its count includes its share of the bonds, so a formally empty shell has one too.", "What a shell has below the lowest energy that is counted, as in the 2s bands of N, O and F, is left out, so its count can be short.", "Energies are from the valence-band top, and states are counted down to −12 eV, or −17 for Ga 4s. A shell may have gaps between its marks, so its centre is a mean and needn't be a level. Weight in a distant band can pull a mark far out, and the centre too.", "The shares of the highest filled and the lowest empty state are means over any states that are degenerate with them. Those within 0.3 eV can differ, since a flatter band nearby can outweigh that state.", "The empty d shell of Ra is projected on for the shares, and not for the counts.", "The d shell of Ra is wide enough to take in part of the neighbours' states, so its weight in the filled states can be too high.", "The values leave out spin–orbit coupling.", "The remaining notes are on the crystal's structure and ground state.", "Nearly all the compounds of Ra from which the hull is built are copies of like elements' compounds, so a missing competing phase is likelier than usual.", "The gap in r²SCAN is typically 20 to 30% too narrow, by our tests."], "caution": "Some of these results are doubtful; see the notes after them.", "structure": {"cell": {"a": 4.83, "b": 7.819, "c": 8.642, "alpha": 108.26, "beta": 96.9, "gamma": 106}, "sites": [["Ra", "2i", 0.1639, 0.4721, 0.7409], ["Ga", "1a", 0, 0, 0], ["H", "1b", 0, 0, 0.5], ["P", "2i", 0.3699, 0.1651, 0.3726], ["P", "2i", 0.4491, 0.8217, 0.1368], ["O", "2i", 0.1478, 0.1416, 0.4833], ["O", "2i", 0.2271, 0.1293, 0.8719], ["O", "2i", 0.2503, 0.1973, 0.2151], ["O", "2i", 0.2552, 0.8434, 0.9958], ["O", "2i", 0.3376, 0.622, 0.1383], ["O", "2i", 0.3446, 0.6771, 0.5309], ["O", "2i", 0.4208, 0.9611, 0.3112]], "relaxed_in": "r²SCAN", "starting_structure": "a guess, made by putting other elements into another crystal's structure, with its cell estimated from like compounds, by learned potentials and a fit to DFT's volumes"}, "values": {"filled_shells": {"Ga 4s": {"electrons_per_atom": 0.5, "centre_eV": -7.3, "lower_mark_eV": -8.8, "upper_mark_eV": -3.3}, "Ga 4p": {"electrons_per_atom": 0.8, "centre_eV": -5.25, "lower_mark_eV": -7.3, "upper_mark_eV": -2.1}, "H 1s": {"electrons_per_atom": 0.4, "centre_eV": -8.05, "lower_mark_eV": -9.6, "upper_mark_eV": -4.7}, "P 3p": {"electrons_per_atom": 1.1, "centre_eV": -5.19, "lower_mark_eV": -9.2, "upper_mark_eV": -2.2}, "O 2p": {"electrons_per_atom": 5.1, "centre_eV": -2.65, "lower_mark_eV": -6.9, "upper_mark_eV": -0.4}}, "shares_within_0.3_eV_of_the_valence_band_top_percent": {"O 2p": 97, "Ra 6d": 1, "the rest": 2}, "shares_within_0.3_eV_of_the_conduction_band_bottom_percent": {"Ga 4s": 13, "O 2p": 5, "H 1s": 1, "Ra 6d": 1, "the rest": 80}, "shares_of_the_highest_filled_state_percent": {"O 2p": 97, "Ra 6d": 1, "the rest": 2}, "shares_of_the_lowest_empty_state_percent": {"Ga 4s": 12, "O 2p": 3, "H 1s": 1, "the rest": 84}}, "ground_state": {"method": "r²SCAN", "program": "our DFT code", "energy_above_hull_meV_per_atom": 0, "magnetic_order": "none"}, "notes_on_the_results": {"notes": ["The rest of the states lies in shells that aren't named, such as most elements' outer s, or in no orbital, as between the atoms. At the conduction-band bottom it is so large that the named shells are a poor description. Most metals' empty p shells aren't projected on, so their neighbours' counts and shares take in part of that weight."]}, "run_times": {"this_property": ["Our DFT code, r²SCAN single point with density of states, 2 runs (22 atoms, 96 k-points, 672-point k-mesh for the density of states): 41 s to 1.8 min each on 16 vCPUs.", "Of these, the runs added for the analysis of the shells (methods run: r²SCAN) used 11 vCPU-minutes.", "Of these, the runs added for the analysis of the band edges (methods run: r²SCAN) used 28 vCPU-minutes.", "A calculation may also rest on runs that weren't added for it."]}}